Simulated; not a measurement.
{"formula": "Ca2GeSe4", "space_group": "Pnma", "property": "band gap", "method": {"name": "HSE06, without phonons or spin–orbit coupling, but for the values that name the coupling", "program": "dft", "known_error": "In our tests on 150 semiconductors to which it gave 1 to 4 eV, HSE06 missed the measured gap by 0.3 eV on average, and was up to about 1 eV too narrow in ionic ones."}, "notes": ["HSE06's band edges were sought on its k-mesh, at points where the ground state's bands lie at or near their edges, and where its own levels pointed to a narrower gap. So a place that symmetry doesn't fix is usually taken from those bands, and is only rough.", "The change that spin–orbit coupling makes to the gap is from HSE06 made self-consistent with it.", "In our tests on 16 gaps under 4 eV, HSE06 with the coupling was 0.2 eV narrower than measured on average, and it can be 1 eV narrower in an ionic crystal.", "Coordinates of k are in the reciprocal axes of the conventional cell."], "caution": "The crystal's structure or ground state is in some doubt; see the notes after the results.", "values": {"band_gap_eV": 2.77, "gap_type": "indirect", "valence_top_at": "Γ", "conduction_bottom_at": "near k = (0, 0, 0.38)", "least_direct_gap_eV": 2.87, "least_direct_gap_at": "Γ", "band_gap_with_spin_orbit_eV": 2.64, "least_direct_gap_with_spin_orbit_eV": 2.74}, "structure": {"cell": {"a": 14.154, "b": 8.543, "c": 6.61}, "sites": [["Ca", "4a", 0, 0, 0], ["Ca", "4c", 0.2272, 0.25, 0.4786], ["Ge", "4c", 0.4077, 0.25, 0.9027], ["Se", "4c", 0.0622, 0.25, 0.7356], ["Se", "4c", 0.408, 0.25, 0.2557], ["Se", "8d", 0.1713, 0.5343, 0.2533]], "relaxed_in": "r²SCAN+rVV10", "starting_structure": "a guess, made by putting other elements into another crystal's structure, and relaxing or resizing it with learned potentials"}, "ground_state": {"method": "r²SCAN+rVV10", "program": "dft", "energy_above_hull_meV_per_atom": 20, "band_gap_eV": 2.17, "magnetic_order": "none"}, "notes_on_the_results": {"notes": ["The remaining notes are on the crystal's structure and ground state.", "Learned potentials relaxed some other structures of this formula and put them higher, and DFT didn't calculate them, so one may still be lower."]}, "run_times": {"this_property": ["HSE06 single point with band energies, 2 runs (28 atoms): 30 s (8 k-points, bands at 7 k-points) and 38 s (6 k-points, bands at 9 k-points) on 32 vCPUs (AMD EPYC).", "r²SCAN+SOC single point with band energies (28 atoms, 8 k-points, with a search for the band edges over many further k-points): 39 s on 16 vCPUs (AMD EPYC).", "HSE06+SOC single point with band energies (28 atoms, 6 k-points, bands at 1 k-point): 2.2 min on 32 vCPUs (AMD EPYC).", "r²SCAN single point (28 atoms, 12 k-points): 21 s on 4 vCPUs (AMD EPYC).", "r²SCAN single point (28 atoms, 48 k-points): 16 s on 16 vCPUs (AMD EPYC).", "r²SCAN single point with band energies, 2 runs (28 atoms, 12 k-points): 28 s (bands at 31 k-points) and 65 s (bands at 81 k-points) on 16 vCPUs (AMD EPYC).", "Together these used 2.5 vCPU-hours."]}}